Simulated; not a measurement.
{"material": "amorphous Si₈₀Ta₂₀ oxynitride with 10% N", "family": "silicate, aluminate and oxynitride glasses", "design": {"Al": 0, "Mg": 0, "Sr": 0, "La": 0, "Y": 0, "Sc": 0, "Ta": 20, "Ti": 0, "nitrogen": 10}, "nominal_atomic_percent": {"Si": 26.67, "Ta": 6.67, "O": 60.0, "N": 6.67}, "method": "One small cell of this glass, which a learned potential quenched from the melt. r²SCAN in the DFT code relaxed the atoms without spin, in a cell whose volume the potential had set, and HSE06 was run on the result. A gap lies between a cell's highest filled and lowest empty levels at Γ, so tail and defect states count. The formation energy is from the elements' crystals and O₂ and N₂ molecules, with no correction. The quench is many orders of magnitude faster than any real melt's, and the glass has no hydrogen or pores, so a deposited film may be denser or lighter. This composition may crystallise, unmix or lose nitrogen when it is really melted.", "check_against_measurements": "None of these values has been checked against measurements.", "atoms_in_the_cell": {"N": 6, "O": 48, "Si": 21, "Ta": 6}, "shows_crystalline_order": false, "formation_energy_ev_per_atom": -2.644, "r2scan_gap_ev": 2.926, "hse06_gap_ev": 3.923, "relaxation": {"converged": true, "steps": 12, "energy_change_ev": -0.209, "largest_force_left_ev_per_angstrom": 0.016}, "structure_from_the_learned_potential": {"cubic_cell_side_angstrom": 10.688, "positions_angstrom": {"N": [[1.224, 2.004, 1.084], [6.954, 5.927, 2.582], [10.022, 1.049, 2.83], [7.29, 10.202, 3.543], [4.445, 7.168, 8.729], [2.743, 5.638, 5.477]], "O": [[6.404, 8.838, 7.834], [1.837, 3.73, 7.356], [3.408, 8.162, 0.426], [5.297, 5.546, 0.017], [9.268, 10.053, 8.647], [4.699, 2.12, 6.979], [3.0, 4.826, 9.468], [4.631, 7.668, 6.022], [9.207, 7.138, 2.023], [8.318, 4.397, 6.164], [7.903, 1.359, 1.802], [4.858, 9.754, 9.655], [7.298, 10.366, 10.123], [4.939, 0.484, 4.721], [5.194, 2.086, 10.325], [0.046, 3.827, 5.373], [1.865, 3.801, 3.327], [7.915, 7.641, 4.443], [2.505, 9.266, 8.812], [8.619, 3.182, 3.772], [9.977, 7.823, 7.617], [0.776, 5.888, 8.599], [9.529, 9.325, 3.256], [6.146, 3.33, 1.782], [6.383, 0.731, 8.107], [1.004, 9.879, 1.653], [10.374, 7.658, 10.273], [9.363, 5.613, 4.056], [0.602, 10.108, 7.086], [3.727, 2.929, 1.674], [9.725, 1.382, 10.16], [3.042, 2.373, 5.219], [8.852, 5.835, 8.829], [0.58, 3.567, 9.699], [3.127, 0.009, 6.607], [9.599, 3.35, 1.191], [1.414, 7.386, 1.949], [4.728, 9.147, 2.84], [4.054, 6.172, 2.502], [9.185, 9.896, 0.874], [5.294, 0.807, 2.092], [2.178, 1.128, 3.106], [7.46, 3.17, 8.497], [2.742, 8.031, 4.15], [8.92, 9.602, 5.938], [6.602, 6.399, 7.14], [5.411, 4.524, 8.376], [2.157, 8.13, 6.573]], "Si": [[10.194, 6.822, 8.868], [0.868, 0.7, 2.199], [10.638, 2.598, 0.133], [9.842, 9.405, 7.276], [5.128, 2.166, 1.291], [3.95, 1.187, 5.827], [9.291, 4.224, 4.83], [5.568, 10.479, 3.346], [8.893, 10.665, 10.09], [6.256, 10.04, 8.925], [8.359, 9.177, 4.453], [1.55, 4.47, 8.741], [9.034, 2.396, 2.411], [2.275, 2.616, 2.338], [3.082, 7.267, 5.558], [8.318, 6.565, 3.27], [8.668, 10.653, 2.434], [4.451, 5.538, 9.301], [3.758, 8.556, 9.589], [5.489, 7.557, 7.385], [2.123, 9.579, 7.246]], "Ta": [[3.31, 7.879, 2.361], [7.582, 4.947, 7.775], [10.554, 8.265, 1.403], [1.974, 3.975, 5.372], [5.539, 5.139, 1.841], [5.709, 2.436, 8.534]]}}, "structure_relaxed_by_dft": {"cubic_cell_side_angstrom": 10.688, "positions_angstrom": {"N": [[1.236, 2.033, 1.072], [6.857, 5.975, 2.566], [10.034, 1.074, 2.794], [7.316, 10.224, 3.529], [4.459, 7.17, 8.727], [2.809, 5.573, 5.493]], "O": [[6.399, 8.854, 7.814], [1.76, 3.717, 7.349], [3.396, 8.109, 0.427], [5.247, 5.567, 0.047], [9.312, 10.069, 8.646], [4.654, 2.132, 7.021], [3.032, 4.8, 9.414], [4.66, 7.645, 6.019], [9.154, 7.151, 2.009], [8.266, 4.407, 6.116], [7.908, 1.361, 1.756], [4.884, 9.711, 9.707], [7.333, 10.347, 10.108], [4.957, 0.496, 4.751], [5.194, 2.113, 10.347], [0.008, 3.883, 5.324], [1.878, 3.769, 3.342], [7.875, 7.671, 4.411], [2.526, 9.262, 8.828], [8.586, 3.171, 3.738], [9.954, 7.808, 7.634], [0.833, 5.934, 8.605], [9.56, 9.33, 3.247], [6.184, 3.368, 1.793], [6.329, 0.704, 8.129], [1.007, 9.886, 1.601], [10.362, 7.64, 10.282], [9.274, 5.619, 4.01], [0.632, 10.048, 7.053], [3.77, 2.995, 1.709], [9.738, 1.401, 10.167], [2.997, 2.322, 5.255], [8.9, 5.751, 8.811], [0.558, 3.63, 9.711], [3.171, 10.631, 6.615], [9.6, 3.376, 1.183], [1.354, 7.414, 2.013], [4.717, 9.177, 2.861], [3.981, 6.232, 2.524], [9.187, 9.912, 0.88], [5.281, 0.838, 2.115], [2.221, 1.101, 3.047], [7.455, 3.105, 8.394], [2.757, 7.985, 4.191], [8.935, 9.583, 5.934], [6.664, 6.433, 7.174], [5.492, 4.547, 8.423], [2.193, 8.047, 6.639]], "Si": [[10.209, 6.809, 8.879], [0.884, 0.707, 2.163], [10.648, 2.632, 0.138], [9.857, 9.39, 7.276], [5.163, 2.205, 1.319], [3.935, 1.17, 5.85], [9.248, 4.225, 4.777], [5.576, 10.504, 3.363], [8.926, 10.684, 10.093], [6.262, 10.011, 8.948], [8.385, 9.193, 4.433], [1.553, 4.477, 8.731], [9.023, 2.407, 2.369], [2.298, 2.608, 2.329], [3.101, 7.214, 5.587], [8.251, 6.593, 3.241], [8.691, 10.68, 2.42], [4.469, 5.544, 9.302], [3.758, 8.536, 9.615], [5.503, 7.551, 7.386], [2.153, 9.529, 7.257]], "Ta": [[3.28, 7.929, 2.392], [7.59, 4.926, 7.755], [10.529, 8.277, 1.421], [1.95, 3.952, 5.363], [5.455, 5.145, 1.867], [5.703, 2.41, 8.544]]}}, "run_times": ["a learned potential's quench at 7 K/ps in LAMMPS, 4 melts to a run, 4 runs (399 to 402 atoms): 3,984 to 4,121 s each on 4 vCPUs (AMD EPYC).", "a learned potential's quench of 6 small cells in LAMMPS (78 atoms): 296 s on 4 vCPUs (AMD EPYC).", "r²SCAN relaxation, 6 runs (78 to 81 atoms): 50 to 89 s each on 16 vCPUs (AMD EPYC).", "r²SCAN single point, 6 runs (78 to 81 atoms): 8 to 10 s each on 16 vCPUs (AMD EPYC, Intel Xeon).", "HSE06 single point, 6 runs (78 to 81 atoms): 13 to 26 s each on 16 vCPUs (AMD EPYC, Intel Xeon)."]}